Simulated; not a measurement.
{"property": "nucleation of a metal on a surface: a small cluster, flat against heaped", "metal": "Al", "atoms": 2, "substrate": "bare α-Al₂O₃(0001)", "series": ["Al clusters on bare α-Al₂O₃(0001), by the number of atoms", "Clusters of 2 atoms on bare α-Al₂O₃(0001), by the metal", "Clusters of 2 Al atoms, by the substrate"], "slab": "The slab was cut from the bulk crystal, with 4 Al–O₃–Al layers, of which the lowest is held. Its back is bare and relaxed. Its cell has 140 atoms.", "method": "Plane-wave PAW DFT, with a dipole correction, a 2×2 k-mesh and 0.03 eV of Gaussian smearing, from which the energies are extrapolated to none. r²SCAN+rVV10 (cutoff 570 eV) chose the structures. PBEsol (510 eV) and rev-vdW-DF2 (510 eV) relaxed those again wherever they give a value, with no wider search. All are on r²SCAN+rVV10's lattice. HSE06+D3(BJ) (510 eV) gives single points on r²SCAN+rVV10's structures. In the DFT code each final energy had a search for lower electronic states with collinear spins, which doesn't try every magnetic order. There is no spin–orbit, zero-point or thermal term, and no vibrations were calculated. The free atom is in each method's lowest state, which needn't be the real atom's.", "search": "The learned potentials PET-MAD-S v1.6.0 and PET-OMat-S v1.0.0 (with D3) and a third one relaxed 350 random, grown and altered starts, and any that split or came within 4.3 Å of its periodic image was dropped. r²SCAN+rVV10 at 450 eV on a 1×1 k-mesh shifted off Γ began to relax 16 of their low structures, and went on with 6, of which 2 had the full settings. A potential also chose some of the relaxations' steps, but every structure here ends on DFT's own forces (at most 0.06 eV/Å, or 0.08 in the other relaxed methods).", "definitions": "A cluster is heaped if an atom sits on top of others, or stands over 1.2 Å above one and clearly further from the slab, so an upright one counts. Any other is called flat, and can be tilted, puckered or even three-dimensional. Either may be a saddle. One under which a bond of the slab has parted counts apart, as reacted. Reactions, alloying and defects weren't searched for. But for their difference, the energies are of the lower of flat and heaped, and a positive binding is a gain.", "known_errors": "This method missed our own marks against measurements. In r²SCAN+rVV10, dimers' binding on metals had a median error of 47% (0.09 eV; always guessing the measured median gives 34%), too strong in 6 of 14, with the right sign in 10 of 11 changes over 0.1 eV. Lone atoms' binding, nearly all on metals, had a median error of 26% (0.53 eV; always guessing the measured median gives 15%), too strong in 21 of 26, with the right sign in 48 of 62 changes over 0.1 eV. Whether the flat cluster of six is the lower gave the observed wetting in 50 of 59 pairs, and wrongly said 'wets' in 9 and 'does not wet' in 0, while guessing that metals alone are wetted gets 50. No nitride, silica or passivated face was among these. A search of twice the effort from another seed, on 25 random pairs of this sort, ended over 0.1 eV lower for 8 of 129 structures and as much higher for 1 (by at most 1.2 eV, or 11% of that one's binding against free atoms). It found 6 forms that the first hadn't, and missed 3. With a denser mesh (and a metal one layer thicker) or a wider sheet, the binding per atom of 12 clusters of four against free atoms moved by at most 0.09 eV (2%). Heaped less flat moved by at most 0.11 eV (10% of its mean size), but for one case whose new search missed the lowest heap, by 2.0 eV.", "energies_eV": {"heaped less flat, for the whole cluster (positive if flat is lower)": {"r²SCAN+rVV10": -0.19, "PBEsol": -0.14, "rev-vdW-DF2": -0.12, "HSE06+D3(BJ)": -0.22}, "binding per atom, against lone adatoms": {"r²SCAN+rVV10": -0.12, "PBEsol": 0.06, "rev-vdW-DF2": -0.01, "HSE06+D3(BJ)": 0.08}, "binding of the last atom, against a lone adatom": {"r²SCAN+rVV10": -0.24, "PBEsol": 0.12, "rev-vdW-DF2": -0.02, "HSE06+D3(BJ)": 0.16}, "energy per atom over the bulk metal": {"r²SCAN+rVV10": 0.97, "PBEsol": 1.01, "rev-vdW-DF2": 0.73}, "binding per atom, against free atoms": {"r²SCAN+rVV10": 2.77, "PBEsol": 2.8, "rev-vdW-DF2": 2.61, "HSE06+D3(BJ)": 2.79}}, "agreement_on_the_sign": {"heaped less flat, for the whole cluster (positive if flat is lower)": "all 4 methods agree", "binding per atom, against lone adatoms": "the methods disagree"}, "structures_in_r²SCAN+rVV10": {"surface_cell_ang": [[12.58, 0.0], [-6.29, 10.89]], "flat": {"shape": "a line", "raised_atoms": 0, "distances_between_neighbours_ang": [2.81], "each_atom's_nearest_in_the_slab_ang": ["O 2.17", "O 1.94, O 2.03, O 2.03"], "heights_over_the_clean_slab's_highest_atom_but_H_ang": [1.95, 1.18], "largest_move_of_a_slab_atom_but_H_ang": 0.85, "bader_charge_e": 1.3, "atoms'_Hirshfeld_moments_muB": [0.0, 0.0], "moment_of_the_cell_muB": 0.0, "highest_filled_and_lowest_empty_level_on_the_mesh_from_the_vacuum_eV": [-4.33, -2.44], "binding_within_the_cluster_lifted_off_and_frozen_eV": 1.62, "binding_of_that_frozen_cluster_to_the_slab_eV": 3.72, "distance_to_its_periodic_image_ang": 9.9, "atoms_from_its_middle_ang": ["Al -0.51 1.25 0.38", "Al 0.51 -1.25 -0.38"], "nearest_slab_atoms_ang": ["O -0.82 -0.88 -1.75", "O 1.72 -0.32 -1.72", "O 0.84 -2.77 -1.69", "O -0.12 1.72 -1.70", "Al 1.15 2.79 -0.98", "Al -2.36 -0.17 -1.00", "Al 2.23 -1.88 -2.39", "Al 0.26 0.28 -2.68", "Al -0.65 -2.36 -2.93", "O -2.68 1.33 -1.84", "O -1.73 -3.29 -1.70"]}, "heaped": {"shape": "a line", "raised_atoms": 1, "distances_between_neighbours_ang": [2.6], "each_atom's_nearest_in_the_slab_ang": ["O 1.86, O 1.89, O 1.96", "O 2.88, Al 2.97, Al 3.23, O 3.25, O 3.25"], "heights_over_the_clean_slab's_highest_atom_but_H_ang": [1.06, 2.43], "largest_move_of_a_slab_atom_but_H_ang": 0.65, "bader_charge_e": 1.22, "atoms'_Hirshfeld_moments_muB": [0.0, 0.0], "moment_of_the_cell_muB": 0.0, "highest_filled_and_lowest_empty_level_on_the_mesh_from_the_vacuum_eV": [-4.56, -2.73], "binding_within_the_cluster_lifted_off_and_frozen_eV": 1.64, "binding_of_that_frozen_cluster_to_the_slab_eV": 3.89, "distance_to_its_periodic_image_ang": 10.5, "atoms_from_its_middle_ang": ["Al -0.28 -1.07 -0.68", "Al 0.28 1.07 0.68"], "nearest_slab_atoms_ang": ["O -1.37 -1.98 -1.88", "O 1.09 -1.53 -1.91", "O -0.52 0.37 -1.99", "Al -0.27 -0.99 -3.32", "Al 2.38 -0.44 -1.24", "Al -2.03 1.06 -1.19", "O 2.12 1.09 -1.99", "O 0.22 3.04 -1.90", "Al -1.22 -3.69 -2.39", "Al -2.97 -1.49 -2.70"]}}, "states_in_HSE06+D3(BJ)": {"flat": {"moment_of_the_cell_muB": 0.0, "highest_filled_and_lowest_empty_level_on_the_mesh_from_the_vacuum_eV": [-4.54, -2.22]}, "heaped": {"moment_of_the_cell_muB": 0.0, "highest_filled_and_lowest_empty_level_on_the_mesh_from_the_vacuum_eV": [-4.73, -2.5]}, "clean slab": {"band_edges_from_the_vacuum_on_a_3x3_mesh_through_Gamma_eV": [-7.36, -1.19]}, "D3's_part_of_heaped_less_flat_which_can_jump_with_coordination_eV": -0.04}, "lone_adatom": {"binding_against_the_free_atom_eV": {"r²SCAN+rVV10": 2.89, "PBEsol": 2.74, "rev-vdW-DF2": 2.62, "HSE06+D3(BJ)": 2.71}, "in_r²SCAN+rVV10": {"each_atom's_nearest_in_the_slab_ang": ["O 1.91, O 1.94, O 1.94"], "heights_over_the_clean_slab's_highest_atom_but_H_ang": [1.12], "largest_move_of_a_slab_atom_but_H_ang": 0.57, "bader_charge_e": 1.33, "atoms'_Hirshfeld_moments_muB": [-0.1], "moment_of_the_cell_muB": 1.0, "highest_filled_and_lowest_empty_level_on_the_mesh_from_the_vacuum_eV": [-4.28, -2.57]}}, "free_atom's_unpaired_electrons": {"r²SCAN+rVV10": 1.0, "PBEsol": 1.0, "rev-vdW-DF2": 1.0, "HSE06+D3(BJ)": 1.0}, "bulk_metal_cohesive_energy_eV": {"r²SCAN+rVV10": 3.74, "PBEsol": 3.81, "rev-vdW-DF2": 3.35}, "clean_slab_in_r²SCAN+rVV10": {"band_edges_from_the_vacuum_on_a_3x3_mesh_through_Gamma_eV": [-6.64, -1.28]}, "run_times": ["relaxations with a learned potential, and not DFT, 4 runs (141 to 142 atoms): 1 to 19 s each on one shared H100.", "search for a cluster's structures on the learned potential PET-MAD-S v1.6.0, 2 runs (141 to 142 atoms): 907 to 1,449 s each on 8 vCPUs (AMD EPYC).", "search for a cluster's structures on the learned potential PET-OMat-S v1.0.0, 2 runs (141 to 142 atoms): 451 to 1,151 s each on 8 vCPUs (AMD EPYC).", "r²SCAN+rVV10 points of a first look at a cluster, in the DFT code, 8 runs (141 to 142 atoms): 77 to 181 s each on 8 vCPUs (AMD EPYC, Intel Xeon).", "r²SCAN+rVV10 points of a first look at a cluster (first steps chosen on PET-MAD-S v1.6.0, corrected to them), in the DFT code, 3 runs (141 to 142 atoms): 141 to 280 s each on 8 vCPUs (AMD EPYC).", "r²SCAN+rVV10 points of a first look at a cluster (first steps chosen on PET-OMat-S v1.0.0, corrected to them), in the DFT code, 11 runs (141 to 142 atoms): 92 to 254 s each on 8 vCPUs (AMD EPYC, Intel Xeon).", "r²SCAN+rVV10 points that relax a cluster (first steps chosen on PET-OMat-S v1.0.0, corrected to them), in the DFT code, 7 runs (141 to 142 atoms): 58 to 960 s each on 8 vCPUs (AMD EPYC, Intel Xeon).", "r²SCAN+rVV10 points that relax a cluster (first steps chosen on PET-MAD-S v1.6.0, corrected to them), in the DFT code, 2 runs (141 to 142 atoms): 506 to 853 s each on 8 vCPUs (AMD EPYC, Intel Xeon).", "r²SCAN+rVV10 points that relax a cluster, in the DFT code (142 atoms): 41 s on 8 vCPUs (AMD EPYC).", "r²SCAN+rVV10 points that relax a cluster, with the search for lower states (first steps chosen on PET-OMat-S v1.0.0, corrected to them), in the DFT code, 3 runs (141 to 142 atoms): 463 to 581 s each on 16 vCPUs (AMD EPYC, Intel Xeon).", "PBEsol points that relax a cluster, with the search for lower states (first steps chosen on PET-OMat-S v1.0.0, corrected to them), in the DFT code, 3 runs (141 to 142 atoms): 196 to 477 s each on 16 vCPUs (Intel Xeon).", "rev-vdW-DF2 points that relax a cluster, with the search for lower states (first steps chosen on PET-OMat-S v1.0.0, corrected to them), in the DFT code, 3 runs (141 to 142 atoms): 166 to 363 s each on 16 vCPUs (AMD EPYC, Intel Xeon).", "HSE06+D3(BJ) single point of a cluster on its slab, with the search for lower states, in the DFT code, 3 runs (141 to 142 atoms): 44 to 49 s each on one H200.", "r²SCAN+rVV10 single points of a cluster lifted off its slab, with the search for lower states, in the DFT code, 2 runs (2 atoms): 160 to 207 s each on 8 vCPUs (AMD EPYC, Intel Xeon).", "r²SCAN+rVV10 relaxation of a clean slab (140 atoms): 141 s on 16 vCPUs (AMD EPYC).", "test of whether clusters break a slab's bonds, on the learned potential PET-MAD-S v1.6.0 (144 atoms): 463 s on 4 vCPUs (AMD EPYC).", "test of whether clusters break a slab's bonds, on the learned potential PET-OMat-S v1.0.0 (144 atoms): 470 s on 4 vCPUs (AMD EPYC).", "drawing of a cluster's random starts, 14 runs (141 to 146 atoms): 2 to 3 s each on 4 vCPUs (AMD EPYC).", "PBEsol relaxation of a clean slab, 2 runs (140 atoms): 16 to 102 s each on 16 vCPUs (AMD EPYC).", "rev-vdW-DF2 relaxation of a clean slab, 2 runs (140 atoms): 31 to 101 s each on 16 vCPUs (AMD EPYC).", "r²SCAN+rVV10 single point of a clean slab, with the search for lower states, in the DFT code (140 atoms): 116 s on 16 vCPUs (AMD EPYC).", "r²SCAN+rVV10 states of a free atom in the DFT code (1 atoms): 332 s on 8 vCPUs (AMD EPYC).", "r²SCAN+rVV10 relaxation of a bulk metal in the DFT code (1 atoms): 8 s on 8 vCPUs (AMD EPYC).", "r²SCAN+rVV10 single point of a clean slab, for its band edges, in the DFT code (140 atoms): 9 s on one H200.", "PBEsol single point of a clean slab, with the search for lower states, in the DFT code (140 atoms): 68 s on 16 vCPUs (AMD EPYC).", "PBEsol states of a free atom in the DFT code (1 atoms): 78 s on 8 vCPUs (AMD EPYC).", "PBEsol relaxation of a bulk metal in the DFT code (1 atoms): 6 s on 8 vCPUs (AMD EPYC).", "rev-vdW-DF2 single point of a clean slab, with the search for lower states, in the DFT code (140 atoms): 81 s on 16 vCPUs (AMD EPYC).", "rev-vdW-DF2 states of a free atom in the DFT code (1 atoms): 164 s on 8 vCPUs (AMD EPYC).", "rev-vdW-DF2 relaxation of a bulk metal in the DFT code (1 atoms): 9 s on 8 vCPUs (AMD EPYC).", "HSE06+D3(BJ) single point of a clean slab, with the search for lower states, in the DFT code (140 atoms): 42 s on one H200.", "HSE06+D3(BJ) states of a free atom in the DFT code (1 atoms): 80 s on 8 vCPUs (AMD EPYC).", "HSE06+D3(BJ) single point of a clean slab, for its band edges, in the DFT code (140 atoms): 13 s on one H200."]}